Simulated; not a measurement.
{"formula": "LaIrCu4", "space_group": "Cmmm", "property": "orbital make-up of the electronic states", "method": {"name": "r²SCAN, with Löwdin's projections of the states", "program": "our DFT code", "known_error": "In our tests on 61 crystals, our DFT code and VASP agreed within 0.05 eV on a centre and 1 point on a share nine times in ten, but another choice of orbitals often changes a share by 10 to 60% of itself, and typically moves a centre by 0.1 eV, or by 0.3 for an early metal's d and 0.7 for a metal's p."}, "notes": ["Our DFT code projects the states on free atoms' orbitals, made orthogonal by Löwdin's method, and our own script averages over energy, so counts and shares are approximate.", "A shell's centre is the mean energy of the middle 80% of its filled states, over all its element's atoms, and its marks are the means around their 10% and 90% points. Its count includes its share of the bonds, so a formally empty shell has one too.", "Energies are from the Fermi level, and states are counted down to −12 eV, or −17 for La 5d. A shell may have gaps between its marks, so its centre is a mean and needn't be a level. Weight in a distant band can pull a mark far out, and the centre too.", "Densities of states are of both spins, and are converged to about 5%, except beside narrow peaks and in dips. Those at the Fermi level are averaged over about 0.1 eV, so beside a steep edge they take in its tail.", "The rest of the states lies in shells that aren't named, such as most elements' outer s, or in no orbital, as between the atoms. Most metals' empty p shells aren't projected on, so their neighbours' counts and shares take in part of that weight.", "The d shell of La is wide enough to take in part of the neighbours' states, so its weight in the filled states and at the Fermi level can be too high.", "The f shell of La is empty in the free atom, so its count is mixed in from other states, and its weight in the filled states and at the Fermi level depends much on the projection.", "These states are calculated without spin–orbit coupling, which would split Ir 5d."], "values": {"filled_shells": {"La 5d": {"electrons_per_atom": 2.3, "centre_eV": -3.21, "lower_mark_eV": -5.8, "upper_mark_eV": -0.7}, "La 4f": {"electrons_per_atom": 0.2, "centre_eV": -2.27, "lower_mark_eV": -4.4, "upper_mark_eV": -0.5}, "Ir 5d": {"electrons_per_atom": 8.2, "centre_eV": -2.48, "lower_mark_eV": -4.7, "upper_mark_eV": -1.0}, "Cu 3d": {"electrons_per_atom": 9.7, "centre_eV": -3.22, "lower_mark_eV": -4.4, "upper_mark_eV": -1.9}}, "states_at_the_fermi_level_per_eV_per_atom": 0.3, "mean_states_per_eV_per_atom_in_ranges_from_the_fermi_level": {"−1.5 to 0 eV": 0.62, "−0.3 to 0 eV": 0.32, "0 to 0.3 eV": 0.33, "0 to 1.5 eV": 0.51}, "shares_at_the_fermi_level_percent": {"La 5d": 24, "Ir 5d": 19, "Cu 3d": 15, "La 4f": 3, "the rest": 38}, "states_at_the_fermi_level_per_eV_per_atom_of_its_element": {"La 5d": 0.43, "La 4f": 0.054, "Ir 5d": 0.35, "Cu 3d": 0.067}}, "structure": {"cell": {"a": 4.961, "b": 9.375, "c": 4.034}, "sites": [["La", "2a", 0, 0, 0], ["Ir", "2c", 0.5, 0, 0.5], ["Cu", "4f", 0.25, 0.25, 0.5], ["Cu", "4i", 0, 0.3258, 0]], "relaxed_in": "r²SCAN", "starting_structure": "a guess, made by putting other elements into another crystal's structure, and relaxing or resizing it with learned potentials"}, "ground_state": {"method": "r²SCAN", "program": "our DFT code", "energy_above_hull_meV_per_atom": 0, "magnetic_order": "none"}, "notes_on_the_results": {"notes": ["Within 1.5 eV of the Fermi level the density of states, per eV and atom and averaged over about 0.1 eV, is highest (1.90) at the lower end of that range. Within 1.5 eV of the Fermi level it is lowest (0.30) at the Fermi level."]}, "run_times": {"this_property": ["Our DFT code, r²SCAN single point with density of states (6 atoms, 576 k-points, 3,600-point k-mesh for the density of states): 29 s on 16 vCPUs (AMD EPYC)."]}}